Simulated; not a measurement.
{"material": "Pm-3m NbRh₃(110) on P-3m1 Ge₂Sb₂Te₅(0001)", "family": "metals on semiconductors and insulators", "design": {"substrate": "Ge2Sb2Te5", "film": "NbRh3", "fit": 1}, "method": "One abrupt interface between two stoichiometric slabs in vacuum, at 0 K, with the film strained to the substrate. Indices are on the axes of each space group's standard setting. Each crystal was relaxed beforehand in r²SCAN+rVV10 in VASP. The learned potential PET-MAD ranked its faces and endings, and with D3 chose the arrangement, and but for magnetic metals and some other magnets set the film's thinning and inner displacements and each slab's far face, which DFT holds as they are. r²SCAN+rVV10 in our DFT code (PAW, 480 eV, dipole correction) relaxed up to 6 Å on each side of the interface, and the same atoms of each slab alone, for up to three pairs of endings. The values are those of the pair with the highest work of separation less the cost of its two cuts, which is the potential's less what the bare slabs gain in DFT. Band edges are those of the unstrained bulk crystals in HSE06, plus any spin–orbit shift from r²SCAN in VASP, lined up by the atoms' potentials in each slab's middle, and followed to the interface along any field there.", "check_against_measurements": {"summary": "The barriers were compared with published measurements on 249 pairs, whatever face was measured and with a pair's two barriers related by its measured gap, and were 0.45 eV off for electrons and 0.53 for holes (root mean square), with the largest misses on wide gaps. Their differences between two substrates under one metal beat predicting none, though for electrons only narrowly without the gaps of over 5 eV, but those between two metals on one substrate didn't: they were 0.44 eV off against 0.38, though 70% of those measured at 0.2 eV or more had the right sign. The works were compared with those of 62 pairs, mostly from liquid drops on ceramics or glass and then raised by 28% (the median by which the solid metals' calculated surface energies exceed their liquids' measured surface tensions), and were 0.76 J/m² too high on average, most of all on nitrides, SiC and diamond, and their differences were worse than predicting none (1.04 against 0.54 J/m²). The dipole is unchecked. Where two metals' barriers were calculated to differ by 0.65 eV or more, the measured difference was typically a third of that, so a ranking of metals is the calculation's, and may not hold in real contacts. The 25 electron barriers that were calculated at 0.6 eV or less, with 1.5 eV or more for holes, were 0.5 eV too low on average. About a fifth of the library was added after this comparison: most of its magnets, ordered alloys and semimetals, every crystal of over 24 atoms, and those with Pr, Nd or a noble gas. Eleven electron barriers with those metals, seven of them Cr's, were then 0.77 eV off, or 0.43 without Cr on BN, which was 2.2 eV too low. Three more were stopped unfinished.", "properties": {"electron barrier": {"bar": "missed, with an error in a change of substrate of 0.63 eV, against a bar of 0.40 and 1.31 for predicting no change", "least_change_taken_as_resolved": "0.65 eV"}, "hole barrier": {"bar": "missed, with an error in a change of substrate of 0.80 eV, against a bar of 0.40 and 1.71 for predicting no change", "least_change_taken_as_resolved": "0.8 eV"}}, "failed": {"a barrier's change between two metals on one substrate": "an error of 0.44 eV, against a bar of 0.40 and 0.38 for predicting no change", "work of separation": "an error in a change of 1.04 J/m², against a bar of 0.45 and 0.54 for predicting no change"}}, "known_limit": "Against measurements of liquid metals on crystals with a gap, this method's works of separation did worse than predicting no change. They are those of ideal, clean faces, and can be many times the measured ones, above all on diamond, SiC and nitrides.", "warnings": ["Spin–orbit coupling may close or invert Ge₂Sb₂Te₅'s gap, which these edges don't allow for, so they may be out by a few tenths of an eV.", "Ge₂Sb₂Te₅ is a small ordered cell, which stands for a crystal whose mixed atoms are usually disordered. Its gap and band edges may differ from a random one's by a few tenths of an eV.", "Nothing tests how far the two crystals would react in time, or whether this interface could be grown. Other faces, endings or oxygen contents can give very different values."], "caution": "Some of these results are doubtful; see the notes after them.", "substrate": {"formula": "Ge2Sb2Te5", "space_group": "P-3m1", "lattice_lengths_A": [4.243, 4.243, 17.33], "face": "(0001)", "cells_in_the_ending": 1, "outer_planes_before_relaxing": "Te, Sb at 1.7 Å", "on_the_relaxed_bare_face": "each element's outermost atom lies at a depth of 0.0 Å for Te, 1.7 Å for Sb and 5.4 Å for Ge", "hse06_gap_eV": 0.33, "r2scan_rvv10_gap_without_spin_orbit_coupling_eV": 0.37, "spin_orbit_coupling_included": true, "bare_ionisation_energy_eV": 4.66, "bare_electron_affinity_eV": 4.33}, "film": {"formula": "NbRh3", "space_group": "Pm-3m", "lattice_lengths_A": [3.86, 3.86, 3.86], "face": "(110)", "cells_in_the_ending": 1, "outer_planes_before_relaxing": "Rh, NbRh at 1.4 Å, Rh₂ at 2.7 Å (the cut goes through a plane of Rh₂, and leaves it partly filled, with Rh)", "on_the_relaxed_bare_face": "each element's outermost atom lies at a depth of 0.0 Å for Rh and 1.2 Å for Nb", "note": "The lattice lengths are the unstrained crystal's, and the bare levels the strained film's.", "bare_work_function_eV": 4.1}, "fit": "4 cells of NbRh₃(110) on 5 of Ge₂Sb₂Te₅(0001), with [001] along [1-100], in 78.0 Å² and 170 atoms; the film is strained by −2.8% and −4.8% in the plane and +3.4% along its normal", "values": {"electron_barrier_eV": 0.5, "hole_barrier_eV": -0.17, "work_of_separation_J_per_m2": 2.95, "shortest_distance_across_A": 2.6, "interface_dipole_eV": -0.74}, "standard_errors": {"electron_barrier_eV": 0.2, "hole_barrier_eV": 0.2, "interface_dipole_eV": 0.2}, "definitions": {"electron_barrier_eV": "The substrate's conduction edge less the Fermi level.", "hole_barrier_eV": "The Fermi level less the substrate's valence edge.", "work_of_separation_J_per_m2": "The energy to part the interface into two relaxed slabs, with the film still strained.", "shortest_distance_across_A": "The shortest distance between an atom of the substrate and one of the film.", "interface_dipole_eV": "How far joining raises the film's levels against the substrate's, from where a common vacuum level puts them.", "standard_errors": "Rough allowances for tied endings, a field in a slab, charge in r²SCAN's bands or a semimetal's gap on the k-mesh. They aren't statistical, and leave out the method's own error."}, "search": ["the learned potential PET-MAD, with D3's dispersion, relaxed 30 placings of 3 pairs of endings, and has a work of separation of 3.10 J/m² for this one", "Ge₂Sb₂Te₅ ends, before relaxing and in one cell of its face, in Te, Sb at 1.7 Å", "NbRh₃ ends, before relaxing and in one cell of its face, in Rh, NbRh at 1.4 Å, Rh₂ at 2.7 Å (the cut goes through a plane of Rh₂, and leaves it partly filled, with Rh)"], "other_endings": ["in the same DFT with NbRh₃ ending in Rh₂, NbRh at 1.4 Å, Rh₂ at 2.7 Å, which ranks 0.46 J/m² behind: electron barrier −0.03 eV, hole barrier 0.36 eV, dipole +0.07 eV and work of separation 2.25 J/m², with a bare work function of 4.37 eV for NbRh₃ and Rh–Te nearest across (its joined cell's furthest atom, of Sb, moved 1.34 Å; less sure, for a negative barrier, a rearranged joined cell and the start of a reaction or of mixing)", "in the same DFT with NbRh₃ ending in NbRh, Rh₂ at 1.4 Å, NbRh at 2.7 Å, which ranks 0.94 J/m² behind: electron barrier −0.11 eV, hole barrier 0.44 eV, dipole −0.17 eV and work of separation 1.73 J/m², with a bare work function of 4.05 eV for NbRh₃ and Rh–Te nearest across (its joined cell's furthest atom, of Te, moved 0.58 Å; less sure, for charge in r²SCAN's own bands and a negative barrier)"], "bonding": "shortest distance across 2.60 Å (Rh–Te, the film's atom first); contacts within 1.17 times their covalent radii and 0.7 Å of both atoms' shortest: Rh–Te 28.2 per nm² at 2.60–3.24 Å, Rh–Sb 7.7 per nm² at 2.70–2.75 Å, Nb–Te 10.3 per nm² at 3.04–3.10 Å", "structure": {"cell_A": [[0.0, 7.35, 0.0], [-10.608, -3.675, 0.0], [0.0, 0.0, 60.48]], "symbols": "Te Sb Te Ge Te Ge Te Sb Te Te Sb Te Ge Te Ge Te Sb Te Te Sb Te Ge Te Ge Te Sb Te Te Sb Te Ge Te Ge Te Sb Te Te Sb Te Ge Te Ge Te Sb Te Te Sb Te Ge Te Ge Te Sb Te Te Sb Te Ge Te Ge Te Sb Te Te Sb Te Ge Te Ge Te Sb Te Te Sb Te Ge Te Ge Te Sb Te Te Sb Te Ge Te Ge Te Sb Te Rh Nb Rh Rh Rh Nb Rh Rh Rh Nb Rh Rh Rh Nb Rh Rh Rh Nb Rh Rh Rh Nb Rh Rh Rh Nb Rh Rh Rh Nb Rh Rh Rh Nb Rh Rh Rh Nb Rh Rh Rh Nb Rh Rh Rh Nb Rh Rh Rh Nb Rh Rh Rh Nb Rh Rh Rh Nb Rh Rh Rh Nb Rh Rh Rh Nb Rh Rh Rh Nb Rh Rh Rh Nb Rh Rh Rh Nb Rh Rh", "substrate_atoms": 90, "positions_from_the_learned_potential_A": [[-6.36, 1.23, 6.9], [-8.48, 0.0, 8.61], [-8.48, 2.45, 10.62], [-6.36, 1.22, 12.28], [-8.49, -0.0, 14.0], [-8.49, 2.45, 15.72], [-6.36, 1.22, 17.38], [-8.49, -0.0, 19.41], [-8.49, 2.45, 21.11], [-6.36, 1.22, 24.22], [-8.49, -0.0, 25.93], [-8.49, 2.45, 27.96], [-6.36, 1.22, 29.61], [-8.49, -0.0, 31.33], [-8.49, 2.45, 33.05], [-6.35, 1.22, 34.66], [-8.02, -0.74, 37.77], [-8.45, 2.88, 37.75], [-2.12, 1.23, 6.9], [-4.24, 0.0, 8.61], [-4.24, 2.45, 10.62], [-2.12, 1.22, 12.28], [-4.24, -0.0, 14.0], [-4.24, 2.45, 15.72], [-2.12, 1.22, 17.38], [-4.24, -0.0, 19.41], [-4.24, 2.45, 21.11], [-2.12, 1.22, 24.22], [-4.24, -0.0, 25.93], [-4.24, 2.45, 27.96], [-2.12, 1.22, 29.61], [-4.24, -0.0, 31.33], [-4.24, 2.45, 33.05], [-2.16, 1.27, 34.57], [-3.17, -0.77, 37.72], [-5.85, 1.1, 39.27], [-4.24, 4.9, 6.9], [-6.36, 3.68, 8.61], [-6.36, -1.22, 10.62], [-4.24, 4.9, 12.28], [-6.36, 3.67, 14.0], [-6.36, -1.22, 15.72], [-4.24, 4.9, 17.38], [-6.36, 3.67, 19.41], [-6.36, -1.22, 21.11], [-4.24, 4.9, 24.22], [-6.36, 3.67, 25.93], [-6.36, -1.22, 27.96], [-4.24, 4.9, 29.61], [-6.36, 3.67, 31.33], [-6.36, -1.22, 33.05], [-4.22, 4.98, 34.59], [-5.64, 3.33, 36.47], [-5.86, 4.79, 39.35], [-8.48, -2.45, 6.9], [-10.6, -3.67, 8.61], [-10.61, -1.22, 10.62], [-8.49, -2.45, 12.28], [0.0, 0.0, 14.0], [0.0, 2.45, 15.72], [-8.49, -2.45, 17.38], [0.0, 0.0, 19.41], [0.0, 2.45, 21.11], [-8.49, -2.45, 24.22], [0.0, 0.0, 25.93], [0.0, 2.45, 27.96], [-8.49, -2.45, 29.61], [0.0, 0.0, 31.33], [0.0, 2.45, 33.05], [-8.49, -2.4, 34.66], [-0.54, 7.04, 36.44], [-0.57, 1.13, 39.35], [-10.6, 1.23, 6.9], [-2.12, 3.68, 8.61], [-2.12, 6.13, 10.62], [0.0, 4.9, 12.28], [-2.12, 3.67, 14.0], [-2.12, 6.12, 15.72], [0.0, 4.9, 17.38], [-2.12, 3.67, 19.41], [-2.12, 6.12, 21.11], [0.0, 4.9, 24.22], [-2.12, 3.67, 25.93], [-2.12, 6.12, 27.96], [0.0, 4.9, 29.61], [-2.12, 3.67, 31.33], [-2.12, 6.12, 33.05], [-0.02, 4.88, 34.67], [-2.95, 2.91, 37.62], [-0.58, 4.75, 39.27], [-3.26, 4.77, 53.58], [-7.4, -0.74, 52.34], [-4.86, -0.74, 52.3], [-6.14, 4.77, 50.86], [-3.49, 4.77, 50.93], [-4.83, -0.74, 49.53], [-7.49, -0.74, 49.52], [-3.51, 4.77, 48.12], [-6.16, 4.77, 48.1], [-7.49, -0.74, 46.72], [-4.84, -0.74, 46.72], [-6.16, 4.77, 45.31], [-3.51, 4.77, 45.31], [-4.82, -0.74, 43.92], [-7.49, -0.75, 43.9], [-3.49, 4.78, 42.44], [-6.12, 4.77, 42.55], [-7.46, -0.74, 41.2], [-4.87, -0.72, 40.95], [-3.23, 4.73, 39.65], [-8.56, 1.1, 53.58], [-2.09, 6.61, 52.34], [-10.16, 2.93, 52.3], [-0.83, 4.77, 50.86], [-8.8, 1.09, 50.93], [-10.14, 2.93, 49.53], [-2.18, -0.74, 49.52], [-8.81, 1.09, 48.12], [-0.86, 4.77, 48.1], [-2.18, -0.74, 46.72], [-10.14, 2.93, 46.72], [-0.85, 4.77, 45.31], [-8.81, 1.09, 45.31], [-10.12, 2.94, 43.92], [-2.18, -0.74, 43.89], [-8.79, 1.1, 42.45], [-0.82, 4.77, 42.56], [-2.16, 6.6, 41.17], [-10.19, 2.92, 40.96], [-8.56, 1.08, 39.68], [-3.26, 1.1, 53.58], [-7.4, 2.93, 52.34], [-4.86, 2.93, 52.3], [-6.14, 1.09, 50.86], [-3.49, 1.09, 50.93], [-4.83, 2.93, 49.53], [-7.49, 2.93, 49.52], [-3.51, 1.09, 48.12], [-6.16, 1.09, 48.1], [-7.49, 2.93, 46.72], [-4.84, 2.93, 46.72], [-6.16, 1.1, 45.31], [-3.51, 1.09, 45.31], [-4.82, 2.93, 43.91], [-7.48, 2.93, 43.89], [-3.49, 1.08, 42.44], [-6.12, 1.09, 42.56], [-7.44, 2.92, 41.2], [-4.86, 2.92, 41.0], [-3.23, 1.14, 39.63], [-8.56, -2.58, 53.58], [-2.09, 2.93, 52.34], [-10.16, -0.74, 52.3], [-0.83, 1.09, 50.86], [-8.8, -2.58, 50.93], [-10.14, -0.74, 49.53], [-2.18, 2.93, 49.52], [-8.81, -2.58, 48.12], [-0.86, 1.09, 48.1], [-2.18, 2.93, 46.72], [-10.14, -0.74, 46.72], [-0.86, 1.1, 45.31], [-8.81, -2.58, 45.31], [-10.12, -0.75, 43.91], [-2.18, 2.93, 43.9], [-8.79, -2.59, 42.43], [-0.82, 1.09, 42.56], [-2.14, 2.94, 41.23], [-10.16, -0.73, 40.98], [-8.55, -2.58, 39.63]], "relaxed_positions_A": [[-6.36, 1.23, 6.9], [-8.48, 0.0, 8.61], [-8.48, 2.45, 10.62], [-6.36, 1.22, 12.28], [-8.49, 0.0, 14.0], [-8.49, 2.45, 15.72], [-6.36, 1.22, 17.38], [-8.49, 0.0, 19.41], [-8.49, 2.45, 21.11], [-6.36, 1.22, 24.22], [-8.49, 0.0, 25.93], [-8.49, 2.45, 27.96], [-6.36, 1.22, 29.61], [-8.49, 0.0, 31.33], [-8.49, 2.45, 33.05], [-6.33, 1.25, 34.69], [-7.89, -0.81, 37.69], [-8.44, 2.85, 37.79], [-2.12, 1.23, 6.9], [-4.24, 0.0, 8.61], [-4.24, 2.45, 10.62], [-2.12, 1.22, 12.28], [-4.24, 0.0, 14.0], [-4.24, 2.45, 15.72], [-2.12, 1.22, 17.38], [-4.24, 0.0, 19.41], [-4.24, 2.45, 21.11], [-2.12, 1.22, 24.22], [-4.24, 0.0, 25.93], [-4.24, 2.45, 27.96], [-2.12, 1.22, 29.61], [-4.24, 0.0, 31.33], [-4.24, 2.45, 33.05], [-2.17, 1.29, 34.56], [-3.22, -0.81, 37.63], [-5.84, 1.03, 39.32], [-4.24, 4.9, 6.9], [-6.36, 3.68, 8.61], [-6.36, -1.22, 10.62], [-4.24, 4.9, 12.28], [-6.36, 3.67, 14.0], [-6.36, -1.22, 15.72], [-4.24, 4.9, 17.38], [-6.36, 3.67, 19.41], [-6.36, -1.22, 21.11], [-4.24, 4.9, 24.22], [-6.36, 3.67, 25.93], [-6.36, -1.22, 27.96], [-4.24, 4.9, 29.61], [-6.36, 3.67, 31.33], [-6.36, -1.22, 33.05], [-4.19, 4.98, 34.57], [-5.71, 3.38, 36.46], [-5.83, 4.77, 39.41], [-8.48, -2.45, 6.9], [-10.6, -3.67, 8.61], [-10.61, -1.22, 10.62], [-8.49, -2.45, 12.28], [0.0, 0.0, 14.0], [0.0, 2.45, 15.72], [-8.49, -2.45, 17.38], [0.0, 0.0, 19.41], [0.0, 2.45, 21.11], [-8.49, -2.45, 24.22], [0.0, 0.0, 25.93], [0.0, 2.45, 27.96], [-8.49, -2.45, 29.61], [0.0, 0.0, 31.33], [0.0, 2.45, 33.05], [-8.51, -2.37, 34.67], [-0.57, 7.07, 36.44], [-0.57, 1.09, 39.4], [-10.6, 1.23, 6.9], [-2.12, 3.68, 8.61], [-2.12, 6.13, 10.62], [0.0, 4.9, 12.28], [-2.12, 3.67, 14.0], [-2.12, 6.12, 15.72], [0.0, 4.9, 17.38], [-2.12, 3.67, 19.41], [-2.12, 6.12, 21.11], [0.0, 4.9, 24.22], [-2.12, 3.67, 25.93], [-2.12, 6.12, 27.96], [0.0, 4.9, 29.61], [-2.12, 3.67, 31.33], [-2.12, 6.12, 33.05], [-0.02, 4.89, 34.71], [-3.03, 2.87, 37.64], [-0.57, 4.71, 39.31], [-3.27, 4.74, 53.61], [-7.41, -0.77, 52.37], [-4.87, -0.77, 52.33], [-6.15, 4.74, 50.9], [-3.5, 4.74, 50.96], [-4.84, -0.77, 49.56], [-7.5, -0.77, 49.55], [-3.52, 4.74, 48.15], [-6.17, 4.74, 48.14], [-7.5, -0.77, 46.75], [-4.84, -0.77, 46.75], [-6.17, 4.74, 45.33], [-3.51, 4.73, 45.33], [-4.83, -0.78, 43.96], [-7.5, -0.78, 43.91], [-3.5, 4.74, 42.43], [-6.13, 4.73, 42.54], [-7.45, -0.76, 41.27], [-4.85, -0.76, 40.99], [-3.22, 4.74, 39.64], [-8.57, 1.07, 53.61], [-2.1, 6.58, 52.37], [-10.17, 2.9, 52.33], [-0.84, 4.74, 50.9], [-8.81, 1.06, 50.96], [-10.15, 2.9, 49.56], [-2.19, -0.77, 49.55], [-8.82, 1.06, 48.15], [-0.87, 4.74, 48.14], [-2.19, -0.77, 46.75], [-10.15, 2.9, 46.75], [-0.86, 4.74, 45.32], [-8.82, 1.06, 45.33], [-10.13, 2.9, 43.96], [-2.19, -0.77, 43.9], [-8.81, 1.07, 42.44], [-0.82, 4.74, 42.54], [-2.16, 6.57, 41.21], [-10.17, 2.89, 40.93], [-8.55, 0.99, 39.66], [-3.27, 1.07, 53.61], [-7.41, 2.9, 52.37], [-4.87, 2.9, 52.33], [-6.15, 1.06, 50.9], [-3.5, 1.06, 50.96], [-4.84, 2.9, 49.56], [-7.5, 2.9, 49.55], [-3.52, 1.06, 48.15], [-6.17, 1.06, 48.14], [-7.5, 2.9, 46.75], [-4.84, 2.9, 46.75], [-6.17, 1.07, 45.32], [-3.51, 1.06, 45.33], [-4.82, 2.9, 43.96], [-7.49, 2.9, 43.89], [-3.5, 1.06, 42.44], [-6.12, 1.07, 42.54], [-7.48, 2.88, 41.2], [-4.86, 2.89, 40.96], [-3.23, 1.06, 39.64], [-8.57, -2.61, 53.61], [-2.1, 2.9, 52.37], [-10.17, -0.77, 52.33], [-0.84, 1.06, 50.9], [-8.81, -2.61, 50.96], [-10.15, -0.77, 49.56], [-2.19, 2.9, 49.55], [-8.82, -2.61, 48.15], [-0.87, 1.06, 48.14], [-2.19, 2.9, 46.75], [-10.15, -0.77, 46.75], [-0.87, 1.07, 45.33], [-8.82, -2.61, 45.34], [-10.13, -0.78, 43.96], [-2.19, 2.9, 43.9], [-8.81, -2.62, 42.41], [-0.82, 1.06, 42.54], [-2.17, 2.91, 41.24], [-10.17, -0.77, 40.99], [-8.52, -2.58, 39.63]], "largest_force_eV_per_A": 0.073}, "notes_on_the_results": {"warnings": ["The Fermi level has reached r²SCAN's own valence band, whose carriers hold it back, so the barriers are less sure. The edges are read just behind the relaxed atoms.", "A negative barrier's size isn't reliable, since the edges were corrected after the charge had settled, and the k-mesh misses the band's extremum. It means that there is little or no barrier, and that the other is about the gap.", "The joined cell has rearranged, moving an atom of Te in Ge₂Sb₂Te₅ by 2.3 Å, and another search could end elsewhere."]}, "run_times": ["structure search with the learned potential PET-MAD and D3 (170 atoms): 355 s on 16 vCPUs (AMD EPYC).", "r²SCAN+rVV10 potentials and edges of a bulk crystal in our DFT code (9 atoms): 9 s on 16 vCPUs (AMD EPYC).", "HSE06 band edges of a bulk crystal in our DFT code (9 atoms): 17 s on 16 vCPUs (AMD EPYC).", "r²SCAN+rVV10 relaxation of a slab in our DFT code, 7 runs (80 to 170 atoms): 44 to 1,462 s each on 16 vCPUs (AMD EPYC, Intel Xeon).", "r²SCAN+rVV10 single point of a slab in our DFT code, 3 runs (170 atoms): 586 to 825 s each on 60 vCPUs (Intel Xeon).", "r²SCAN+rVV10 single point of a slab in our DFT code, 4 runs (80 to 90 atoms): 149 to 296 s each on 16 vCPUs (AMD EPYC, Intel Xeon)."]}